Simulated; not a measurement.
{"material": "Cmcm DyCl₃(001) on Amm2 BaTiO₃(100)", "family": "junctions of semiconductors and insulators", "design": {"substrate": "BaTiO3 Amm2", "film": "DyCl3", "fit": 1}, "method": "One abrupt interface between two stoichiometric slabs in vacuum, at 0 K, with the film strained to the substrate. Indices are on the axes of each space group's standard setting. Each crystal was relaxed beforehand in r²SCAN+rVV10 in VASP. The learned potential PET-MAD ranked its faces and endings, and with D3 chose the arrangement, and but for magnetic metals and some other magnets set the film's thinning and inner displacements and each slab's far face, which DFT holds as they are. r²SCAN+rVV10 in our DFT code (PAW, 480 eV, dipole correction) relaxed up to 6 Å on each side of the interface, and the same atoms of each slab alone, for up to three pairs of endings. The values are those of the pair with the highest work of separation less the cost of its two cuts, which is the potential's less what the bare slabs gain in DFT. Band edges are those of the unstrained bulk crystals in HSE06, plus any spin–orbit shift from r²SCAN in VASP, lined up by the atoms' potentials in each slab's middle, and followed to the interface along any field there.", "check_against_measurements": {"summary": "The valence offsets were compared with published measurements on 103 pairs, whatever face was measured, and the conduction offsets on 40, many of them derived from measured gaps. They were 0.91 and 0.93 eV off (root mean square). Half of the valence offsets were within 0.38 eV, but 19 missed by over 1 eV, and the worst by 3.9 eV. Sorted afterwards, those with a face that is said to be made neutral by a partly filled plane, or with a warning of a field, did no better than predicting no change, and those with a gap of over 6 eV were about 1.2 eV off. The work and the dipole are unchecked. About a fifth of the library was added after this comparison: most of its magnets, ordered alloys and semimetals, every crystal of over 24 atoms, and those with Pr, Nd or a noble gas.", "properties": {"valence offset": {"bar": "missed, with a mean error in a change of 0.92 eV, against a bar of 0.35 and 1.76 for predicting no change", "least_change_taken_as_resolved": "0.95 eV"}, "conduction offset": {"bar": "missed, with a mean error in a change of 0.70 eV, against a bar of 0.35 and 1.42 for predicting no change", "least_change_taken_as_resolved": "0.95 eV"}}}, "known_limit": "Where our DFT code holds a lanthanide's 4f shell in the core, it uses pslibrary's PAW files with an added f projector. That projector was set by agreement with VASP, so a repeat in VASP isn't wholly independent.", "warnings": ["The 4f electrons of Dy are held in the core, as for a trivalent atom, by pslibrary's PAW files with an added f projector that was set by agreement with VASP.", "Nothing tests how far the two crystals would react in time, or whether this interface could be grown. Other faces, endings or oxygen contents can give very different values."], "substrate": {"formula": "BaTiO3", "space_group": "Amm2", "lattice_lengths_A": [3.972, 5.668, 5.683], "face": "(100)", "cells_in_the_ending": 1, "outer_planes_before_relaxing": "TiO₂, BaO at 2.0 Å", "on_the_relaxed_bare_face": "each element's outermost atom lies at a depth of 0.0 Å for O, 0.1 Å for Ti and 1.9 Å for Ba", "hse06_gap_eV": 3.52, "r2scan_rvv10_gap_without_spin_orbit_coupling_eV": 2.44, "spin_orbit_coupling_included": true, "bare_ionisation_energy_eV": 7.5, "bare_electron_affinity_eV": 3.99}, "film": {"formula": "DyCl3", "space_group": "Cmcm", "lattice_lengths_A": [3.777, 11.799, 8.463], "face": "(001)", "cells_in_the_ending": 1, "outer_planes_before_relaxing": "Cl, DyCl at 1.6 Å", "on_the_relaxed_bare_face": "each element's outermost atom lies at a depth of 0.0 Å for Cl and 1.7 Å for Dy", "note": "The lattice lengths are the unstrained crystal's, and the bare levels the strained film's.", "hse06_gap_eV": 4.78, "r2scan_rvv10_gap_without_spin_orbit_coupling_eV": 3.98, "spin_orbit_coupling_included": true, "bare_ionisation_energy_eV": 8.62, "bare_electron_affinity_eV": 3.83}, "fit": "3 cells of DyCl₃(001) on 4 of BaTiO₃(100), with [3-10] along [011], in 64.4 Å² and 160 atoms; the film is strained by +0.1% and −3.7% in the plane and +0.9% along its normal", "values": {"valence_offset_eV": -1.57, "conduction_offset_eV": -0.3, "work_of_separation_J_per_m2": 0.28, "shortest_distance_across_A": 2.81, "interface_dipole_eV": -0.45, "alignment": "staggered (type II), with the lower conduction edge in DyCl₃ and the higher valence edge in BaTiO₃"}, "standard_errors": {}, "definitions": {"valence_offset_eV": "The film's valence edge less the substrate's.", "conduction_offset_eV": "The film's conduction edge less the substrate's.", "work_of_separation_J_per_m2": "The energy to part the interface into two relaxed slabs, with the film still strained.", "shortest_distance_across_A": "The shortest distance between an atom of the substrate and one of the film.", "interface_dipole_eV": "How far joining raises the film's levels against the substrate's, from where a common vacuum level puts them."}, "search": ["the learned potential PET-MAD, with D3's dispersion, relaxed 32 placings of 2 pairs of endings, and has a work of separation of 0.32 J/m² for this one", "BaTiO₃ ends, before relaxing and in one cell of its face, in TiO₂, BaO at 2.0 Å", "DyCl₃ ends, before relaxing and in one cell of its face, in Cl, DyCl at 1.6 Å", "the potential has no spin, and was given Y in place of Dy"], "other_endings": ["in the same DFT with BaTiO₃ ending in BaO, TiO₂ at 2.0 Å, which ranks 0.03 J/m² behind: valence offset −3.97 eV, conduction offset −2.70 eV, dipole +0.73 eV and work of separation 0.26 J/m², with a bare ionisation energy of 3.91 eV for BaTiO₃ and Cl–O nearest across (its joined cell's furthest atom, of Cl, moved 0.26 Å; less sure, for a field in a slab)"], "bonding": "shortest distance across 2.81 Å (Cl–Ti, the film's atom first); contacts within 1.17 times their covalent radii and 0.7 Å of both atoms' shortest: Cl–Ti 3.1 per nm² at 2.81 Å", "structure": {"cell_A": [[8.027, 0.0, 0.0], [0.021, 8.027, 0.0], [0.0, 0.0, 53.76]], "symbols": "Ba O Ti O O Ba O Ti O O Ba O Ti O O Ba O Ti O O Ba O Ti O O Ba O Ti O O Ba O Ti O O Ba O Ti O O Ba O Ti O O Ba O Ti O O Ba O Ti O O Ba O Ti O O Ba O Ti O O Ba O Ti O O Ba O Ti O O Ba O Ti O O Ba O Ti O O Ba O Ti O O Ba O Ti O O Ba O Ti O O Cl Dy Cl Cl Cl Dy Cl Cl Cl Dy Cl Cl Cl Dy Cl Cl Cl Dy Cl Cl Cl Dy Cl Cl Cl Dy Cl Cl Cl Dy Cl Cl Cl Dy Cl Cl Cl Dy Cl Cl Cl Dy Cl Cl Cl Dy Cl Cl Cl Dy Cl Cl Cl Dy Cl Cl Cl Dy Cl Cl", "substrate_atoms": 100, "positions_from_the_learned_potential_A": [[0.03, 8.02, 6.58], [2.07, 2.06, 6.53], [1.98, 1.97, 8.42], [2.05, 0.07, 8.44], [0.07, 2.05, 8.44], [0.01, 0.0, 10.47], [2.07, 2.06, 10.46], [1.97, 1.97, 12.43], [2.06, 0.08, 12.43], [0.09, 2.06, 12.43], [0.01, 0.01, 14.42], [2.07, 2.06, 14.42], [1.97, 1.97, 16.41], [2.06, 0.08, 16.41], [0.09, 2.06, 16.41], [0.01, 0.01, 18.39], [2.07, 2.06, 18.39], [1.94, 1.95, 20.38], [2.06, 0.1, 20.37], [0.11, 2.07, 20.36], [0.03, 8.02, 22.44], [2.06, 2.06, 22.36], [1.96, 1.92, 24.28], [2.1, 0.11, 24.33], [0.17, 2.07, 24.4], [0.02, 4.01, 6.58], [2.08, 6.08, 6.53], [1.99, 5.99, 8.42], [2.06, 4.08, 8.44], [0.08, 6.06, 8.44], [0.02, 4.02, 10.47], [2.08, 6.08, 10.46], [1.98, 5.98, 12.43], [2.07, 4.09, 12.43], [0.1, 6.07, 12.43], [0.02, 4.02, 14.42], [2.08, 6.08, 14.42], [1.98, 5.98, 16.41], [2.07, 4.09, 16.41], [0.1, 6.07, 16.41], [0.02, 4.02, 18.39], [2.08, 6.08, 18.39], [1.96, 5.96, 20.36], [2.07, 4.11, 20.37], [0.11, 6.07, 20.37], [0.02, 4.02, 22.46], [2.08, 6.08, 22.34], [1.96, 5.95, 24.23], [2.11, 4.15, 24.33], [0.16, 6.11, 24.33], [4.04, 8.02, 6.58], [6.08, 2.06, 6.53], [6.0, 1.97, 8.42], [6.06, 0.07, 8.44], [4.08, 2.05, 8.44], [4.02, 0.0, 10.47], [6.08, 2.06, 10.46], [5.98, 1.97, 12.43], [6.07, 0.08, 12.43], [4.1, 2.06, 12.43], [4.02, 0.01, 14.42], [6.08, 2.06, 14.42], [5.98, 1.97, 16.41], [6.07, 0.08, 16.41], [4.1, 2.06, 16.41], [4.02, 0.01, 18.39], [6.08, 2.06, 18.39], [5.97, 1.95, 20.36], [6.08, 0.1, 20.38], [4.12, 2.07, 20.38], [4.02, 0.0, 22.42], [6.12, 2.1, 22.34], [5.97, 1.96, 24.22], [6.1, 0.16, 24.28], [4.18, 2.09, 24.28], [4.03, 4.01, 6.58], [6.09, 6.08, 6.53], [6.01, 5.99, 8.42], [6.07, 4.08, 8.44], [4.09, 6.06, 8.44], [4.03, 4.02, 10.47], [6.09, 6.08, 10.46], [5.99, 5.98, 12.43], [6.08, 4.09, 12.43], [4.11, 6.07, 12.43], [4.03, 4.02, 14.42], [6.09, 6.08, 14.42], [5.99, 5.98, 16.41], [6.08, 4.09, 16.41], [4.11, 6.07, 16.41], [4.03, 4.02, 18.39], [6.09, 6.08, 18.39], [5.97, 5.96, 20.38], [6.09, 4.11, 20.37], [4.13, 6.08, 20.37], [4.02, 4.02, 22.44], [6.09, 6.07, 22.36], [5.94, 5.97, 24.28], [6.09, 4.17, 24.4], [4.14, 6.11, 24.34], [5.47, 6.8, 47.23], [3.47, 7.48, 45.55], [3.45, 4.79, 45.68], [5.67, 7.0, 43.99], [2.63, 6.64, 42.88], [4.85, 6.18, 41.29], [4.8, 0.8, 41.3], [2.63, 6.64, 39.73], [5.65, 6.98, 38.59], [3.43, 7.45, 37.03], [3.45, 4.8, 37.03], [5.64, 6.98, 35.46], [2.63, 6.64, 34.32], [4.85, 6.18, 32.76], [4.8, 0.8, 32.76], [2.68, 6.68, 31.14], [5.73, 7.02, 30.05], [3.67, 7.67, 28.41], [3.49, 5.01, 28.23], [5.84, 6.82, 26.89], [0.11, 4.12, 47.23], [6.14, 4.8, 45.55], [6.12, 2.11, 45.68], [0.31, 4.33, 43.99], [5.3, 3.96, 42.88], [7.51, 3.5, 41.29], [7.49, 6.15, 41.3], [5.3, 3.97, 39.73], [0.29, 4.31, 38.59], [6.09, 4.77, 37.03], [6.12, 2.12, 37.03], [0.28, 4.31, 35.46], [5.29, 3.97, 34.32], [7.51, 3.5, 32.76], [7.49, 6.15, 32.76], [5.27, 3.96, 31.16], [0.3, 4.31, 30.12], [6.12, 4.76, 28.55], [6.04, 2.04, 28.27], [0.12, 4.14, 26.97], [2.78, 1.45, 47.23], [0.78, 2.13, 45.55], [0.78, 7.46, 45.68], [2.98, 1.65, 43.99], [7.97, 1.29, 42.88], [2.16, 0.83, 41.29], [2.13, 3.48, 41.3], [7.96, 1.29, 39.73], [2.96, 1.63, 38.59], [0.74, 2.1, 37.03], [0.78, 7.47, 37.03], [2.95, 1.63, 35.46], [7.96, 1.29, 34.32], [2.16, 0.83, 32.76], [2.13, 3.48, 32.76], [7.96, 1.26, 31.16], [2.99, 1.71, 30.05], [0.74, 2.11, 28.56], [1.0, 7.5, 28.23], [2.81, 1.83, 26.89]], "relaxed_positions_A": [[0.03, 8.02, 6.58], [2.07, 2.06, 6.53], [1.98, 1.97, 8.42], [2.05, 0.07, 8.44], [0.07, 2.05, 8.44], [0.01, 0.0, 10.47], [2.07, 2.06, 10.46], [1.97, 1.97, 12.43], [2.06, 0.08, 12.43], [0.09, 2.06, 12.43], [0.01, 0.01, 14.42], [2.07, 2.06, 14.42], [1.97, 1.97, 16.41], [2.06, 0.08, 16.41], [0.09, 2.06, 16.41], [0.01, 0.01, 18.39], [2.07, 2.06, 18.39], [1.95, 1.95, 20.37], [2.06, 0.09, 20.37], [0.1, 2.06, 20.37], [0.03, 8.03, 22.44], [2.06, 2.06, 22.37], [1.96, 1.92, 24.27], [2.1, 0.11, 24.33], [0.16, 2.08, 24.4], [0.02, 4.01, 6.58], [2.08, 6.08, 6.53], [1.99, 5.99, 8.42], [2.06, 4.08, 8.44], [0.08, 6.06, 8.44], [0.02, 4.02, 10.47], [2.08, 6.08, 10.46], [1.98, 5.98, 12.43], [2.07, 4.09, 12.43], [0.1, 6.07, 12.43], [0.02, 4.02, 14.42], [2.08, 6.08, 14.42], [1.98, 5.98, 16.41], [2.07, 4.09, 16.41], [0.1, 6.07, 16.41], [0.02, 4.02, 18.39], [2.08, 6.08, 18.39], [1.96, 5.96, 20.35], [2.07, 4.11, 20.37], [0.11, 6.07, 20.37], [0.02, 4.03, 22.46], [2.08, 6.08, 22.35], [1.96, 5.96, 24.22], [2.11, 4.15, 24.34], [0.15, 6.11, 24.34], [4.04, 8.02, 6.58], [6.08, 2.06, 6.53], [6.0, 1.97, 8.42], [6.06, 0.07, 8.44], [4.08, 2.05, 8.44], [4.02, 0.0, 10.47], [6.08, 2.06, 10.46], [5.98, 1.97, 12.43], [6.07, 0.08, 12.43], [4.1, 2.06, 12.43], [4.02, 0.01, 14.42], [6.08, 2.06, 14.42], [5.98, 1.97, 16.41], [6.07, 0.08, 16.41], [4.1, 2.06, 16.41], [4.02, 0.01, 18.39], [6.08, 2.06, 18.39], [5.97, 1.95, 20.35], [6.07, 0.1, 20.38], [4.12, 2.06, 20.38], [4.02, 0.01, 22.43], [6.12, 2.1, 22.35], [5.98, 1.96, 24.21], [6.1, 0.16, 24.29], [4.18, 2.09, 24.29], [4.03, 4.01, 6.58], [6.09, 6.08, 6.53], [6.01, 5.99, 8.42], [6.07, 4.08, 8.44], [4.09, 6.06, 8.44], [4.03, 4.02, 10.47], [6.09, 6.08, 10.46], [5.99, 5.98, 12.43], [6.08, 4.09, 12.43], [4.11, 6.07, 12.43], [4.03, 4.02, 14.42], [6.09, 6.08, 14.42], [5.99, 5.98, 16.41], [6.08, 4.09, 16.41], [4.11, 6.07, 16.41], [4.03, 4.02, 18.39], [6.09, 6.08, 18.39], [5.98, 5.96, 20.37], [6.09, 4.11, 20.37], [4.12, 6.07, 20.37], [4.03, 4.02, 22.44], [6.09, 6.07, 22.37], [5.95, 5.97, 24.27], [6.1, 4.17, 24.4], [4.14, 6.11, 24.33], [5.5, 6.83, 47.21], [3.5, 7.51, 45.52], [3.48, 4.82, 45.66], [5.7, 7.04, 43.96], [2.67, 6.67, 42.85], [4.88, 6.21, 41.27], [4.83, 0.83, 41.27], [2.66, 6.67, 39.71], [5.68, 7.02, 38.57], [3.46, 7.48, 37.0], [3.48, 4.83, 37.0], [5.68, 7.02, 35.44], [2.66, 6.68, 34.3], [4.88, 6.21, 32.73], [4.83, 0.83, 32.74], [2.69, 6.7, 31.13], [5.74, 7.03, 30.09], [3.62, 7.63, 28.47], [3.5, 4.97, 28.27], [5.78, 6.86, 26.93], [0.14, 4.16, 47.21], [6.17, 4.84, 45.52], [6.15, 2.15, 45.66], [0.35, 4.36, 43.96], [5.33, 3.99, 42.85], [7.55, 3.54, 41.27], [7.52, 6.19, 41.27], [5.33, 4.0, 39.71], [0.32, 4.34, 38.57], [6.13, 4.8, 37.0], [6.15, 2.16, 37.0], [0.32, 4.34, 35.44], [5.33, 4.0, 34.3], [7.55, 3.54, 32.73], [7.52, 6.19, 32.74], [5.31, 3.98, 31.16], [0.33, 4.34, 30.13], [6.16, 4.79, 28.55], [6.09, 2.08, 28.33], [0.15, 4.17, 26.97], [2.81, 1.48, 47.21], [0.81, 2.16, 45.52], [0.81, 7.5, 45.66], [3.01, 1.69, 43.96], [8.0, 1.32, 42.85], [2.19, 0.86, 41.27], [2.17, 3.51, 41.27], [8.0, 1.32, 39.71], [2.99, 1.67, 38.57], [0.77, 2.13, 37.0], [0.81, 7.51, 37.0], [2.99, 1.67, 35.44], [8.0, 1.32, 34.3], [2.19, 0.86, 32.73], [2.17, 3.51, 32.74], [7.99, 1.29, 31.16], [3.01, 1.72, 30.09], [0.77, 2.15, 28.55], [0.96, 7.51, 28.27], [2.84, 1.76, 26.93]], "largest_force_eV_per_A": 0.074}, "run_times": ["structure search with the learned potential PET-MAD and D3 (160 atoms): 337 s on 16 vCPUs (AMD EPYC).", "r²SCAN+rVV10 potentials and edges of a bulk crystal in our DFT code, 2 runs (5 to 8 atoms): 7 to 17 s each on 16 vCPUs (AMD EPYC, Intel Xeon).", "HSE06 band edges of a bulk crystal in our DFT code (5 atoms): 19 s on 16 vCPUs (Intel Xeon).", "HSE06 band edges of a bulk crystal in our DFT code (8 atoms): 21 s on 16 vCPUs (AMD EPYC).", "r²SCAN+rVV10 relaxation of a slab in our DFT code, 5 runs (60 to 160 atoms): 59 to 864 s each on 16 vCPUs (Intel Xeon).", "r²SCAN+rVV10 single point of a slab in our DFT code, 5 runs (60 to 160 atoms): 70 to 532 s each on 16 vCPUs (Intel Xeon)."]}